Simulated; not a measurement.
{"series": "Thermal ALD from Ru(acac)2(CO)2 and Al(N(CH3)2)3 and then H2", "what_changes": "the film or its face", "about": "These values are gathered from the members' own records, and the series may have further members that aren't given here. A pair of members is compared in the methods that have both. The methods disagree on it if two put it in opposite orders, each by more than any stated margin, and it's otherwise too close to tell if one is within that margin. Signs are counted likewise. A percentage is null where the mean size is within the margin. Agreement between methods doesn't show that they're right.", "quantities": [{"quantity": "the lowest temperature at which one dose of the precursor by itself leaves a C atom a nm² in broken ligands, in K", "methods_and_checks": ["Our own mean-field simulations of thermal ALD on one face of the film, every 25 °C from 50 to 650 °C, with rate constants from plane-wave DFT: rev-vdW-DF2's structures and vibrations, and each functional's single points. Doses are 10 Pa of the precursor for 2 s and 100 Pa of each co-reactant for 10 s. optB88-vdW is close kin to rev-vdW-DF2, and RPBE has no dispersion, which can give a molecule a false barrier to landing. The model has only the film's own surface and buries free carbon only where a quantity says so, so it can miss the decomposition that ends a real window. It assumes that by-products never return, so that an uphill cycle can run, that a dose of Si or B limits itself, and that just one layer of a compound film can react in a cycle, and mixes freely. It also assumes that H and a co-reactant's own species don't crowd the precursor's, though in DFT's layers they do. Many windows rest on that, so a note gives rev-vdW-DF2's value with shared crowding where it differs. Each cycle has its own list of steps, whose choice can change a carbon-bearing precursor's growth hundreds of times, and decide whether there is any. A full layer can jam, since a step's products need their whole size in it, which can give a false lack of growth. Growth can be very sensitive to those sizes: making one residue 7% smaller cut one cycle's a hundredfold, and giving fragments that differ only in H their own sizes, in place of one, moved some onsets by over 200 K, in several functionals alike. Growth counts as the film's where it's near its composition, the precursor doesn't go on depositing with its residues, and no one foreign solid stays favoured, with over one atom a nm² of its foreign elements on the face, through all the doses (in unlimited growth, the precursor's) of the last cycle, or of most of the last ones where they swing. One usually is after some dose, so a real film may be impure. Growth doesn't count as self-limited where a longer dose of the precursor, or of a co-reactant with Al or Zn, was found to raise the deposit steeply, to several layers. All four functionals put every checked deposition from a halide, a carbonyl or RuO4 too far uphill, by about half of its enthalpy's mean size, so a lack of growth, or etching, may be false even where they agree. This model missed our pass mark against published processes (70% of each outcome right, and temperatures within 50 K, better than guessing their median and 75% in order). So did an earlier version, whose cases guided its changes. It ran at its own doses, on flat faces, and is fitted to no case, but wasn't built blind to any. Growth counted, self-limited or not, at any temperature that the paper tried, unless one foreign solid stayed favoured. The figures are rev-vdW-DF2's. Its new cases are too few for a pass. Of 6 processes that grew the metal, it grew it in 3, but all of those are just old cases with one more dose. In 6 that grew an oxide or a nitride, it grew no metal, but nothing else either. For 7 precursors, its temperatures of decomposition were a mean 219 K from the published ones (42% of the absolute temperature; +162 K with its sign), or 120 K (23%; +40 K) if their carbon can become graphite, against 85 K for guessing their median. Many of the published ones are only upper bounds, and one is disputed. On the old cases, which are no test of the changes, it grew the metal in 19 of the 24 that did (RPBE in 4, and rev-vdW-DF2 in 2 if every adsorbate crowds every other), and wrongly in 3 of the 11 that didn't. It was off by 78 K (16%; +58 K) in 18 lowest reported temperatures of growth, against 47 K for guessing, and by 267 K (50%; +255 K) in 8 of decomposition, or 126 K (24%; +37 K) with graphite, against 86 K. Temperatures outside 50 to 650 °C count as those ends, and without graphite 9 of the 15 precursors didn't decompose below 650 °C. Most of the processes that grew the metal burn the ligands of Ru, Rh or Ir, and none confirms the model's growth from a chloride, or of a silicide or an aluminide. The model also missed our pass mark on published processes for Co, Cu, Ni, Pt, W and four nitrides, with no silicide or aluminide among them. They were listed beforehand, but the model was then changed after runs on closely related cycles, and a few weren't calculated. In rev-vdW-DF2 it grew the metal in 13 of 15 that did (7 if every adsorbate crowds every other, and 4 in RPBE), though two of those were only a Cu precursor's own decomposition. The count stayed at 13 until more of nitrogen's steps were added, which made it 14, but that came after these results had been seen, so the gain is no test. It grew the metal in just 2 of 12 more that had been set aside as poorer tests. It grew a conducting nitride in 2 of 10 that did, and only from 450 °C. Of 28 that gave an oxide, another nitride or nothing, it wrongly grew the conductor in 11 (4 with that crowding), and nothing in 14. With O₂ or O₃ as the only co-reactant, all 12 processes of Co, Cu, Ni and W really gave oxides, but it gave the metal in 7. It was off by a mean 122 K (23% of the absolute temperature; +89 K with its sign) in 11 lowest reported temperatures of growth, most of all on the nitrides, against 79 K for guessing their median. In 11 temperatures of decomposition, many only bounds and none on Cu or Ni, it was off by 264 K (51%; +264 K), or 135 K (26%; +84 K) with graphite, against 66 K. Those figures count as 650 °C the 2 that didn't grow below that, and the 7 that didn't decompose (1 with graphite)."], "members": [{"member": "RuAl(100)", "note": "Perhaps lower in rev-vdW-DF2, r²SCAN+rVV10, optB88-vdW and RPBE. As the precursor lands, a ligand already lets go of much of its hold on the metal, so its binding includes that, and its first barriers aren't those of the whole molecule. Whether a search finds such a form is partly chance, and can make similar precursors' binding differ by over 2 eV. The precursor's carbon has no sink in the model's main runs, so any that stays shuts the face, and limits the growth by assumption. A lack of deposition by the precursor alone, or a window's upper end, is therefore no sign that it's stable. In the other limit, if its carbon can also become graphite with no barrier, which may be too easy, the precursor alone still stops up to 650 °C in rev-vdW-DF2. Other residues, or fragments that don't reach bare C, can still shut the face, so that is no sign of stability either. Near or below the simulated amounts of O*, DFT's layers rebuild the face or react, so their saturation is unsure, and a real face may go on reacting.", "rev-vdW-DF2": 323.0, "r²SCAN+rVV10": 323.0, "optB88-vdW": 323.0, "RPBE": 323.0}, {"member": "RuAl(110)", "note": "None up to 923 K in RPBE. Perhaps lower in rev-vdW-DF2, r²SCAN+rVV10 and optB88-vdW. The precursor's carbon has no sink in the model's main runs, so any that stays shuts the face, and limits the growth by assumption. A lack of deposition by the precursor alone, or a window's upper end, is therefore no sign that it's stable. In the other limit, if its carbon can also become graphite with no barrier, which may be too easy, the precursor alone first goes on depositing at 450 °C in rev-vdW-DF2. Only bare C atoms and chains become graphite, so any other fragments can jam the face, and delay that by over 100 K.", "rev-vdW-DF2": 323.0, "r²SCAN+rVV10": 323.0, "optB88-vdW": 323.0}], "agreement": {"margin": 25.0, "all methods but RPBE": {"on_each_member's_sign": {"agree": 2, "disagree": 0}, "on_each_pair's_order": {"agree": 0, "disagree": 0, "too_close_to_tell": 1}}, "all methods": {"on_each_member's_sign": {"agree": 2, "disagree": 0}, "on_each_pair's_order": {"agree": 0, "disagree": 0, "too_close_to_tell": 1}}, "r²SCAN+rVV10 against rev-vdW-DF2": {"on_each_member's_sign": {"agree": 2, "disagree": 0}, "on_each_pair's_order": {"agree": 0, "disagree": 0, "too_close_to_tell": 1}, "mean_difference": 0.0, "mean_absolute_difference_as_percent_of_the_mean_size": 0.0, "mean_absolute_difference_in_changes_between_members_as_percent_of_their_mean_size": null}, "optB88-vdW against rev-vdW-DF2": {"on_each_member's_sign": {"agree": 2, "disagree": 0}, "on_each_pair's_order": {"agree": 0, "disagree": 0, "too_close_to_tell": 1}, "mean_difference": 0.0, "mean_absolute_difference_as_percent_of_the_mean_size": 0.0, "mean_absolute_difference_in_changes_between_members_as_percent_of_their_mean_size": null}}}, {"quantity": "the lowest temperature at which the precursor by itself goes on depositing if its carbon can also become graphite with no barrier, in K", "methods_and_checks": ["Our own mean-field simulations of thermal ALD on one face of the film, every 25 °C from 50 to 650 °C, with rate constants from plane-wave DFT: rev-vdW-DF2's structures and vibrations, and each functional's single points. Doses are 10 Pa of the precursor for 2 s and 100 Pa of each co-reactant for 10 s. optB88-vdW is close kin to rev-vdW-DF2, and RPBE has no dispersion, which can give a molecule a false barrier to landing. The model has only the film's own surface and buries free carbon only where a quantity says so, so it can miss the decomposition that ends a real window. It assumes that by-products never return, so that an uphill cycle can run, that a dose of Si or B limits itself, and that just one layer of a compound film can react in a cycle, and mixes freely. It also assumes that H and a co-reactant's own species don't crowd the precursor's, though in DFT's layers they do. Many windows rest on that, so a note gives rev-vdW-DF2's value with shared crowding where it differs. Each cycle has its own list of steps, whose choice can change a carbon-bearing precursor's growth hundreds of times, and decide whether there is any. A full layer can jam, since a step's products need their whole size in it, which can give a false lack of growth. Growth can be very sensitive to those sizes: making one residue 7% smaller cut one cycle's a hundredfold, and giving fragments that differ only in H their own sizes, in place of one, moved some onsets by over 200 K, in several functionals alike. Growth counts as the film's where it's near its composition, the precursor doesn't go on depositing with its residues, and no one foreign solid stays favoured, with over one atom a nm² of its foreign elements on the face, through all the doses (in unlimited growth, the precursor's) of the last cycle, or of most of the last ones where they swing. One usually is after some dose, so a real film may be impure. Growth doesn't count as self-limited where a longer dose of the precursor, or of a co-reactant with Al or Zn, was found to raise the deposit steeply, to several layers. All four functionals put every checked deposition from a halide, a carbonyl or RuO4 too far uphill, by about half of its enthalpy's mean size, so a lack of growth, or etching, may be false even where they agree. This model missed our pass mark against published processes (70% of each outcome right, and temperatures within 50 K, better than guessing their median and 75% in order). So did an earlier version, whose cases guided its changes. It ran at its own doses, on flat faces, and is fitted to no case, but wasn't built blind to any. Growth counted, self-limited or not, at any temperature that the paper tried, unless one foreign solid stayed favoured. The figures are rev-vdW-DF2's. Its new cases are too few for a pass. Of 6 processes that grew the metal, it grew it in 3, but all of those are just old cases with one more dose. In 6 that grew an oxide or a nitride, it grew no metal, but nothing else either. For 7 precursors, its temperatures of decomposition were a mean 219 K from the published ones (42% of the absolute temperature; +162 K with its sign), or 120 K (23%; +40 K) if their carbon can become graphite, against 85 K for guessing their median. Many of the published ones are only upper bounds, and one is disputed. On the old cases, which are no test of the changes, it grew the metal in 19 of the 24 that did (RPBE in 4, and rev-vdW-DF2 in 2 if every adsorbate crowds every other), and wrongly in 3 of the 11 that didn't. It was off by 78 K (16%; +58 K) in 18 lowest reported temperatures of growth, against 47 K for guessing, and by 267 K (50%; +255 K) in 8 of decomposition, or 126 K (24%; +37 K) with graphite, against 86 K. Temperatures outside 50 to 650 °C count as those ends, and without graphite 9 of the 15 precursors didn't decompose below 650 °C. Most of the processes that grew the metal burn the ligands of Ru, Rh or Ir, and none confirms the model's growth from a chloride, or of a silicide or an aluminide. The model also missed our pass mark on published processes for Co, Cu, Ni, Pt, W and four nitrides, with no silicide or aluminide among them. They were listed beforehand, but the model was then changed after runs on closely related cycles, and a few weren't calculated. In rev-vdW-DF2 it grew the metal in 13 of 15 that did (7 if every adsorbate crowds every other, and 4 in RPBE), though two of those were only a Cu precursor's own decomposition. The count stayed at 13 until more of nitrogen's steps were added, which made it 14, but that came after these results had been seen, so the gain is no test. It grew the metal in just 2 of 12 more that had been set aside as poorer tests. It grew a conducting nitride in 2 of 10 that did, and only from 450 °C. Of 28 that gave an oxide, another nitride or nothing, it wrongly grew the conductor in 11 (4 with that crowding), and nothing in 14. With O₂ or O₃ as the only co-reactant, all 12 processes of Co, Cu, Ni and W really gave oxides, but it gave the metal in 7. It was off by a mean 122 K (23% of the absolute temperature; +89 K with its sign) in 11 lowest reported temperatures of growth, most of all on the nitrides, against 79 K for guessing their median. In 11 temperatures of decomposition, many only bounds and none on Cu or Ni, it was off by 264 K (51%; +264 K), or 135 K (26%; +84 K) with graphite, against 66 K. Those figures count as 650 °C the 2 that didn't grow below that, and the 7 that didn't decompose (1 with graphite)."], "members": [{"member": "RuAl(100)", "note": "No temperature can be given in rev-vdW-DF2, r²SCAN+rVV10 and optB88-vdW. As the precursor lands, a ligand already lets go of much of its hold on the metal, so its binding includes that, and its first barriers aren't those of the whole molecule. Whether a search finds such a form is partly chance, and can make similar precursors' binding differ by over 2 eV. The precursor's carbon has no sink in the model's main runs, so any that stays shuts the face, and limits the growth by assumption. A lack of deposition by the precursor alone, or a window's upper end, is therefore no sign that it's stable. In the other limit, if its carbon can also become graphite with no barrier, which may be too easy, the precursor alone still stops up to 650 °C in rev-vdW-DF2. Other residues, or fragments that don't reach bare C, can still shut the face, so that is no sign of stability either. Near or below the simulated amounts of O*, DFT's layers rebuild the face or react, so their saturation is unsure, and a real face may go on reacting.", "RPBE": 898.0}, {"member": "RuAl(110)", "note": "No temperature can be given in RPBE. With shared crowding, 698 K. The precursor's carbon has no sink in the model's main runs, so any that stays shuts the face, and limits the growth by assumption. A lack of deposition by the precursor alone, or a window's upper end, is therefore no sign that it's stable. In the other limit, if its carbon can also become graphite with no barrier, which may be too easy, the precursor alone first goes on depositing at 450 °C in rev-vdW-DF2. Only bare C atoms and chains become graphite, so any other fragments can jam the face, and delay that by over 100 K.", "rev-vdW-DF2": 723.0, "r²SCAN+rVV10": 773.0, "optB88-vdW": 773.0}]}, {"quantity": "the width of the film's window of self-limited growth up to 400 °C, in K (25 for each temperature in it)", "methods_and_checks": ["Our own mean-field simulations of thermal ALD on one face of the film, every 25 °C from 50 to 650 °C, with rate constants from plane-wave DFT: rev-vdW-DF2's structures and vibrations, and each functional's single points. Doses are 10 Pa of the precursor for 2 s and 100 Pa of each co-reactant for 10 s. optB88-vdW is close kin to rev-vdW-DF2, and RPBE has no dispersion, which can give a molecule a false barrier to landing. The model has only the film's own surface and buries free carbon only where a quantity says so, so it can miss the decomposition that ends a real window. It assumes that by-products never return, so that an uphill cycle can run, that a dose of Si or B limits itself, and that just one layer of a compound film can react in a cycle, and mixes freely. It also assumes that H and a co-reactant's own species don't crowd the precursor's, though in DFT's layers they do. Many windows rest on that, so a note gives rev-vdW-DF2's value with shared crowding where it differs. Each cycle has its own list of steps, whose choice can change a carbon-bearing precursor's growth hundreds of times, and decide whether there is any. A full layer can jam, since a step's products need their whole size in it, which can give a false lack of growth. Growth can be very sensitive to those sizes: making one residue 7% smaller cut one cycle's a hundredfold, and giving fragments that differ only in H their own sizes, in place of one, moved some onsets by over 200 K, in several functionals alike. Growth counts as the film's where it's near its composition, the precursor doesn't go on depositing with its residues, and no one foreign solid stays favoured, with over one atom a nm² of its foreign elements on the face, through all the doses (in unlimited growth, the precursor's) of the last cycle, or of most of the last ones where they swing. One usually is after some dose, so a real film may be impure. Growth doesn't count as self-limited where a longer dose of the precursor, or of a co-reactant with Al or Zn, was found to raise the deposit steeply, to several layers. All four functionals put every checked deposition from a halide, a carbonyl or RuO4 too far uphill, by about half of its enthalpy's mean size, so a lack of growth, or etching, may be false even where they agree. This model missed our pass mark against published processes (70% of each outcome right, and temperatures within 50 K, better than guessing their median and 75% in order). So did an earlier version, whose cases guided its changes. It ran at its own doses, on flat faces, and is fitted to no case, but wasn't built blind to any. Growth counted, self-limited or not, at any temperature that the paper tried, unless one foreign solid stayed favoured. The figures are rev-vdW-DF2's. Its new cases are too few for a pass. Of 6 processes that grew the metal, it grew it in 3, but all of those are just old cases with one more dose. In 6 that grew an oxide or a nitride, it grew no metal, but nothing else either. For 7 precursors, its temperatures of decomposition were a mean 219 K from the published ones (42% of the absolute temperature; +162 K with its sign), or 120 K (23%; +40 K) if their carbon can become graphite, against 85 K for guessing their median. Many of the published ones are only upper bounds, and one is disputed. On the old cases, which are no test of the changes, it grew the metal in 19 of the 24 that did (RPBE in 4, and rev-vdW-DF2 in 2 if every adsorbate crowds every other), and wrongly in 3 of the 11 that didn't. It was off by 78 K (16%; +58 K) in 18 lowest reported temperatures of growth, against 47 K for guessing, and by 267 K (50%; +255 K) in 8 of decomposition, or 126 K (24%; +37 K) with graphite, against 86 K. Temperatures outside 50 to 650 °C count as those ends, and without graphite 9 of the 15 precursors didn't decompose below 650 °C. Most of the processes that grew the metal burn the ligands of Ru, Rh or Ir, and none confirms the model's growth from a chloride, or of a silicide or an aluminide. The model also missed our pass mark on published processes for Co, Cu, Ni, Pt, W and four nitrides, with no silicide or aluminide among them. They were listed beforehand, but the model was then changed after runs on closely related cycles, and a few weren't calculated. In rev-vdW-DF2 it grew the metal in 13 of 15 that did (7 if every adsorbate crowds every other, and 4 in RPBE), though two of those were only a Cu precursor's own decomposition. The count stayed at 13 until more of nitrogen's steps were added, which made it 14, but that came after these results had been seen, so the gain is no test. It grew the metal in just 2 of 12 more that had been set aside as poorer tests. It grew a conducting nitride in 2 of 10 that did, and only from 450 °C. Of 28 that gave an oxide, another nitride or nothing, it wrongly grew the conductor in 11 (4 with that crowding), and nothing in 14. With O₂ or O₃ as the only co-reactant, all 12 processes of Co, Cu, Ni and W really gave oxides, but it gave the metal in 7. It was off by a mean 122 K (23% of the absolute temperature; +89 K with its sign) in 11 lowest reported temperatures of growth, most of all on the nitrides, against 79 K for guessing their median. In 11 temperatures of decomposition, many only bounds and none on Cu or Ni, it was off by 264 K (51%; +264 K), or 135 K (26%; +84 K) with graphite, against 66 K. Those figures count as 650 °C the 2 that didn't grow below that, and the 7 that didn't decompose (1 with graphite)."], "members": [{"member": "RuAl(100)", "note": "As the precursor lands, a ligand already lets go of much of its hold on the metal, so its binding includes that, and its first barriers aren't those of the whole molecule. Whether a search finds such a form is partly chance, and can make similar precursors' binding differ by over 2 eV. The precursor's carbon has no sink in the model's main runs, so any that stays shuts the face, and limits the growth by assumption. A lack of deposition by the precursor alone, or a window's upper end, is therefore no sign that it's stable. In the other limit, if its carbon can also become graphite with no barrier, which may be too easy, the precursor alone still stops up to 650 °C in rev-vdW-DF2. Other residues, or fragments that don't reach bare C, can still shut the face, so that is no sign of stability either. Near or below the simulated amounts of O*, DFT's layers rebuild the face or react, so their saturation is unsure, and a real face may go on reacting.", "rev-vdW-DF2": 0.0, "r²SCAN+rVV10": 0.0, "optB88-vdW": 0.0, "RPBE": 0.0}, {"member": "RuAl(110)", "note": "With shared crowding, 75 K. The precursor's carbon has no sink in the model's main runs, so any that stays shuts the face, and limits the growth by assumption. A lack of deposition by the precursor alone, or a window's upper end, is therefore no sign that it's stable. In the other limit, if its carbon can also become graphite with no barrier, which may be too easy, the precursor alone first goes on depositing at 450 °C in rev-vdW-DF2. Only bare C atoms and chains become graphite, so any other fragments can jam the face, and delay that by over 100 K. In rev-vdW-DF2 at 375 °C a dose converts or removes nearly all of the main solid in the one layer within reach, so with a deeper reach it might go on.", "rev-vdW-DF2": 0.0, "r²SCAN+rVV10": 0.0, "optB88-vdW": 0.0, "RPBE": 0.0}], "agreement": {"margin": 25.0, "all methods but RPBE": {"on_each_member's_sign": {"agree": 0, "disagree": 0, "too_close_to_tell": 2}, "on_each_pair's_order": {"agree": 0, "disagree": 0, "too_close_to_tell": 1}}, "all methods": {"on_each_member's_sign": {"agree": 0, "disagree": 0, "too_close_to_tell": 2}, "on_each_pair's_order": {"agree": 0, "disagree": 0, "too_close_to_tell": 1}}, "r²SCAN+rVV10 against rev-vdW-DF2": {"on_each_member's_sign": {"agree": 0, "disagree": 0, "too_close_to_tell": 2}, "on_each_pair's_order": {"agree": 0, "disagree": 0, "too_close_to_tell": 1}, "mean_difference": 0.0, "mean_absolute_difference_as_percent_of_the_mean_size": null, "mean_absolute_difference_in_changes_between_members_as_percent_of_their_mean_size": null}, "optB88-vdW against rev-vdW-DF2": {"on_each_member's_sign": {"agree": 0, "disagree": 0, "too_close_to_tell": 2}, "on_each_pair's_order": {"agree": 0, "disagree": 0, "too_close_to_tell": 1}, "mean_difference": 0.0, "mean_absolute_difference_as_percent_of_the_mean_size": null, "mean_absolute_difference_in_changes_between_members_as_percent_of_their_mean_size": null}, "RPBE against rev-vdW-DF2": {"on_each_member's_sign": {"agree": 0, "disagree": 0, "too_close_to_tell": 2}, "on_each_pair's_order": {"agree": 0, "disagree": 0, "too_close_to_tell": 1}, "mean_difference": 0.0, "mean_absolute_difference_as_percent_of_the_mean_size": null, "mean_absolute_difference_in_changes_between_members_as_percent_of_their_mean_size": null}}}]}